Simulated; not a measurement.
{"material": "Fd-3m Si(111) on R-3m GeSb₂Te₄(0001)", "family": "junctions of semiconductors and insulators", "design": {"substrate": "GeSb2Te4", "film": "Si", "fit": 1}, "method": "One abrupt interface between two stoichiometric slabs in vacuum, at 0 K, with the film strained to the substrate. Indices are on the axes of each space group's standard setting. Each crystal was relaxed beforehand in r²SCAN+rVV10 in VASP. The learned potential PET-MAD ranked its faces and endings, and with D3 chose the arrangement, and but for magnetic metals and some other magnets set the film's thinning and inner displacements and each slab's far face, which DFT holds as they are. r²SCAN+rVV10 in our DFT code (PAW, 480 eV, dipole correction) relaxed up to 6 Å on each side of the interface, and the same atoms of each slab alone, for up to three pairs of endings. The values are those of the pair with the highest work of separation less the cost of its two cuts, which is the potential's less what the bare slabs gain in DFT. Band edges are those of the unstrained bulk crystals in HSE06, plus any spin–orbit shift, lined up by the atoms' potentials in each slab's middle, and followed to the interface along any field there. The spin–orbit shifts of GeSb₂Te₄ are HSE06's own, on that build. They're how far the whole zone's edges move, against the mean potential, when the coupling is turned on. A bare slab's levels follow its field only until a band edge reaches the Fermi level, but the dipole follows it all the way, as the joined cell's levels do.", "check_against_measurements": {"summary": "The valence offsets were compared with published measurements on 103 pairs, whatever face was measured, and the conduction offsets on 40, many of them derived from measured gaps. They were 0.91 and 0.93 eV off (root mean square). Half of the valence offsets were within 0.38 eV, but 19 missed by over 1 eV, and the worst by 3.9 eV. Sorted afterwards, those with a face that is said to be made neutral by a partly filled plane, or with a warning of a field, did no better than predicting no change, and those with a gap of over 6 eV were about 1.2 eV off. The work and the dipole are unchecked. About a fifth of the library was added after this comparison: most of its magnets, ordered alloys and semimetals, every crystal of over 24 atoms, and those with Pr, Nd or a noble gas.", "properties": {"valence offset": {"bar": "missed, with a mean error in a change of 0.92 eV, against a bar of 0.35 and 1.76 for predicting no change", "least_change_taken_as_resolved": "0.95 eV"}, "conduction offset": {"bar": "missed, with a mean error in a change of 0.70 eV, against a bar of 0.35 and 1.42 for predicting no change", "least_change_taken_as_resolved": "0.95 eV"}}}, "known_limit": "Our DFT code often warns that a k-mesh, which is shifted off Γ, lacks the crystal's symmetry. For 107 bulk crystals with that warning, the HSE06 gaps were within 0.1 eV of VASP's. Its effect on the slabs is untested.", "warnings": ["GeSb₂Te₄ is a small ordered cell, which stands for a crystal whose mixed atoms are usually disordered. Its gap and band edges may differ from a random one's by a few tenths of an eV.", "Nothing tests how far the two crystals would react in time, or whether this interface could be grown. Other faces, endings or oxygen contents can give very different values."], "caution": "Some of these results are doubtful; see the notes after them.", "substrate": {"formula": "GeSb2Te4", "space_group": "R-3m", "lattice_lengths_A": [4.26, 4.26, 41.25], "face": "(0001)", "cells_in_the_ending": 1, "outer_planes_before_relaxing": "Te, Sb at 1.7 Å", "on_the_relaxed_bare_face": "each element's outermost atom lies at a depth of 0.0 Å for Te, 1.7 Å for Sb and 5.4 Å for Ge", "hse06_gap_eV": 0.12, "r2scan_rvv10_gap_without_spin_orbit_coupling_eV": 0.31, "spin_orbit_coupling_included": true, "bare_ionisation_energy_eV": 4.57, "bare_electron_affinity_eV": 4.44}, "film": {"formula": "Si", "space_group": "Fd-3m", "lattice_lengths_A": [5.431, 5.431, 5.431], "face": "(111)", "cells_in_the_ending": 1, "outer_planes_before_relaxing": "Si, Si at 0.8 Å", "note": "The lattice lengths are the unstrained crystal's, and the bare levels the strained film's.", "hse06_gap_eV": 1.12, "r2scan_rvv10_gap_without_spin_orbit_coupling_eV": 0.72, "spin_orbit_coupling_included": false, "bare_ionisation_energy_eV": 5.57, "bare_electron_affinity_eV": 4.45}, "fit": "4 cells of Si(111) on 3 of GeSb₂Te₄(0001), with [1-10] along [10-10], in 47.1 Å² and 110 atoms; the film is strained by −3.9% and −3.9% in the plane and +2.2% along its normal", "values": {"valence_offset_eV": -0.12, "conduction_offset_eV": 0.87, "work_of_separation_J_per_m2": null, "shortest_distance_across_A": 2.71, "interface_dipole_eV": 0.81, "alignment": "between types I and II, as the two valence edges are nearly level"}, "standard_errors": {}, "definitions": {"valence_offset_eV": "The film's valence edge less the substrate's.", "conduction_offset_eV": "The film's conduction edge less the substrate's.", "work_of_separation_J_per_m2": "The energy to part the interface into two relaxed slabs, with the film still strained.", "shortest_distance_across_A": "The shortest distance between an atom of the substrate and one of the film.", "interface_dipole_eV": "How far joining raises the film's levels against the substrate's, from where a common vacuum level puts them."}, "search": ["GeSb₂Te₄ ends, before relaxing and in one cell of its face, in Te, Sb at 1.7 Å", "Si ends, before relaxing and in one cell of its face, in Si, Si at 0.8 Å", "the far face of Si, away from the interface, is capped with hydrogen, which the count of atoms includes"], "other_endings": [], "bonding": "shortest distance across 2.71 Å (Si–Te, the film's atom first); contacts within 1.17 times their covalent radii and 0.7 Å of both atoms' shortest: Si–Te 6.4 per nm² at 2.71–2.72 Å", "structure": {"cell_A": [[0.0, 7.378, 0.0], [-6.39, -3.689, 0.0], [0.0, 0.0, 64.8]], "symbols": "Te Sb Te Ge Te Sb Te Te Sb Te Ge Te Sb Te Te Sb Te Ge Te Sb Te Te Sb Te Ge Te Sb Te Te Sb Te Ge Te Sb Te Te Sb Te Ge Te Sb Te Si Si Si Si Si Si Si Si Si Si Si Si Si Si Si Si H Si Si Si Si Si Si Si Si Si Si Si Si Si Si Si Si H Si Si Si Si Si Si Si Si Si Si Si Si Si Si Si Si H Si Si Si Si Si Si Si Si Si Si Si Si Si Si Si Si H", "substrate_atoms": 42, "positions_from_the_learned_potential_A": [[-4.26, 2.46, 6.53], [-2.12, 1.23, 8.23], [-4.26, 0.0, 10.24], [-4.26, 2.46, 11.9], [-2.13, 1.23, 13.59], [-2.13, 3.69, 15.59], [-4.26, 2.46, 17.29], [-2.13, 1.23, 20.25], [-4.26, 0.0, 21.95], [-4.26, 2.46, 23.96], [-2.13, 1.23, 25.65], [-2.13, 3.68, 27.45], [-4.29, 2.47, 29.3], [-2.27, 1.33, 31.12], [-6.39, -1.23, 6.53], [-4.25, 4.92, 8.23], [-6.39, -3.69, 10.24], [-6.39, -1.23, 11.9], [-4.26, 4.92, 13.59], [-4.26, -0.0, 15.59], [-6.39, -1.23, 17.29], [-4.26, -2.46, 20.25], [-6.39, -3.69, 21.95], [-6.39, -1.23, 23.96], [-4.26, -2.46, 25.65], [-4.27, -0.0, 27.42], [-0.01, 2.43, 29.31], [-4.11, 4.99, 31.12], [-2.13, 6.15, 6.53], [-6.38, 1.23, 8.23], [-2.13, 3.69, 10.24], [-2.13, 6.15, 11.9], [-0.0, 4.92, 13.59], [-0.0, 7.38, 15.59], [-2.13, 6.15, 17.29], [-0.0, 4.92, 20.25], [-2.13, 3.69, 21.95], [-2.13, -1.23, 23.96], [-0.0, 4.92, 25.65], [-0.0, 7.38, 27.19], [-2.11, -1.22, 29.3], [-0.02, 4.76, 31.12], [-1.09, 1.83, 56.78], [-5.35, -1.86, 55.94], [-5.35, -1.86, 53.61], [-0.02, 3.67, 52.75], [-0.02, 3.67, 50.41], [-1.09, 1.83, 49.56], [-1.09, 1.83, 47.21], [-5.35, -1.86, 46.35], [-5.35, -1.86, 44.0], [-0.02, 3.67, 43.15], [-0.02, 3.67, 40.8], [-1.09, 1.83, 39.94], [-1.1, 1.82, 37.6], [-5.37, -1.84, 36.75], [-5.43, -1.89, 34.39], [-6.37, 0.07, 33.6], [-1.09, 1.83, 58.27], [-1.09, 5.52, 56.78], [-5.35, 1.83, 55.94], [-5.35, 1.83, 53.61], [-0.02, 7.36, 52.75], [-0.02, 7.36, 50.41], [-1.09, 5.52, 49.56], [-1.09, 5.52, 47.21], [-5.35, 1.83, 46.35], [-5.35, 1.83, 44.0], [-0.02, 7.36, 43.15], [-0.02, 7.36, 40.8], [-1.09, 5.52, 39.94], [-1.06, 5.51, 37.6], [-5.31, 1.85, 36.75], [-5.32, 1.94, 34.4], [-0.01, 7.37, 33.32], [-1.09, 5.52, 58.27], [-4.29, -0.02, 56.78], [-2.16, -0.02, 55.94], [-2.15, -0.02, 53.61], [-3.22, 1.83, 52.75], [-3.22, 1.83, 50.41], [-4.28, -0.01, 49.56], [-4.28, -0.02, 47.21], [-2.15, -0.01, 46.35], [-2.15, -0.02, 44.0], [-3.22, 1.83, 43.15], [-3.22, 1.83, 40.8], [-4.28, -0.01, 39.94], [-4.28, -0.01, 37.6], [-2.14, -0.04, 36.75], [-2.06, -0.07, 34.4], [-3.15, 1.78, 33.6], [-4.29, -0.01, 58.27], [-4.29, 3.67, 56.78], [-2.16, 3.67, 55.94], [-2.15, 3.67, 53.61], [-3.22, 5.52, 52.75], [-3.22, 5.52, 50.41], [-4.28, 3.67, 49.56], [-4.28, 3.67, 47.21], [-2.15, 3.67, 46.35], [-2.15, 3.67, 44.0], [-3.22, 5.52, 43.15], [-3.22, 5.52, 40.8], [-4.28, 3.67, 39.94], [-4.28, 3.71, 37.6], [-2.15, 3.68, 36.74], [-2.14, 3.69, 34.37], [-3.28, -1.86, 33.6], [-4.29, 3.68, 58.27]], "relaxed_positions_A": [[-4.26, 2.46, 6.53], [-2.12, 1.23, 8.23], [-4.26, 0.0, 10.24], [-4.26, 2.46, 11.9], [-2.13, 1.23, 13.59], [-2.13, 3.69, 15.59], [-4.26, 2.46, 17.29], [-2.13, 1.23, 20.25], [-4.26, 0.0, 21.95], [-4.26, 2.46, 23.96], [-2.13, 1.23, 25.65], [-2.13, 3.69, 27.41], [-4.23, 2.44, 29.33], [-2.2, 1.28, 31.16], [-6.39, -1.23, 6.53], [-4.25, 4.92, 8.23], [-6.39, -3.69, 10.24], [-6.39, -1.23, 11.9], [-4.26, 4.92, 13.59], [-4.26, 0.0, 15.59], [-6.39, -1.23, 17.29], [-4.26, -2.46, 20.25], [-6.39, -3.69, 21.95], [-6.39, -1.23, 23.96], [-4.26, -2.46, 25.65], [-4.26, 0.0, 27.34], [-0.01, 2.5, 29.33], [-4.18, 4.95, 31.15], [-2.13, 6.15, 6.53], [-6.38, 1.23, 8.23], [-2.13, 3.69, 10.24], [-2.13, 6.15, 11.9], [0.0, 4.92, 13.59], [0.0, 7.38, 15.59], [-2.13, 6.15, 17.29], [0.0, 4.92, 20.25], [-2.13, 3.69, 21.95], [-2.13, -1.23, 23.96], [0.0, 4.92, 25.65], [-0.0, 7.38, 27.26], [-2.16, -1.25, 29.33], [-0.02, 4.84, 31.16], [-1.08, 1.84, 56.78], [-5.34, -1.85, 55.95], [-5.34, -1.85, 53.61], [-0.01, 3.68, 52.76], [-0.01, 3.68, 50.42], [-1.08, 1.84, 49.56], [-1.08, 1.84, 47.21], [-5.34, -1.85, 46.36], [-5.34, -1.85, 44.01], [-0.01, 3.68, 43.15], [-0.01, 3.68, 40.8], [-1.08, 1.84, 39.95], [-1.11, 1.82, 37.6], [-5.38, -1.84, 36.75], [-5.44, -1.91, 34.41], [-6.37, 0.07, 33.65], [-1.08, 1.84, 58.27], [-1.08, 5.52, 56.78], [-5.34, 1.84, 55.95], [-5.34, 1.84, 53.61], [-0.01, 7.37, 52.76], [-0.01, 7.37, 50.42], [-1.08, 5.53, 49.56], [-1.08, 5.53, 47.21], [-5.34, 1.84, 46.36], [-5.34, 1.84, 44.01], [-0.01, 7.37, 43.15], [-0.01, 7.37, 40.8], [-1.08, 5.53, 39.95], [-1.05, 5.5, 37.6], [-5.3, 1.86, 36.75], [-5.33, 1.95, 34.41], [-0.01, 7.37, 33.3], [-1.08, 5.53, 58.27], [-4.28, -0.01, 56.78], [-2.15, -0.01, 55.95], [-2.14, -0.01, 53.61], [-3.21, 1.83, 52.76], [-3.21, 1.84, 50.42], [-4.27, -0.01, 49.56], [-4.27, -0.01, 47.21], [-2.14, -0.01, 46.36], [-2.14, -0.01, 44.01], [-3.21, 1.84, 43.15], [-3.21, 1.84, 40.8], [-4.27, -0.01, 39.95], [-4.27, -0.01, 37.6], [-2.14, -0.05, 36.76], [-2.04, -0.07, 34.41], [-3.16, 1.77, 33.65], [-4.28, -0.01, 58.27], [-4.28, 3.68, 56.78], [-2.15, 3.68, 55.95], [-2.14, 3.68, 53.61], [-3.21, 5.52, 52.76], [-3.21, 5.53, 50.42], [-4.27, 3.68, 49.56], [-4.27, 3.68, 47.21], [-2.14, 3.68, 46.36], [-2.14, 3.68, 44.01], [-3.21, 5.53, 43.15], [-3.21, 5.53, 40.8], [-4.27, 3.68, 39.95], [-4.27, 3.71, 37.6], [-2.14, 3.68, 36.74], [-2.14, 3.68, 34.38], [-3.29, -1.85, 33.65], [-4.28, 3.68, 58.27]], "largest_force_eV_per_A": 0.017}, "notes_on_the_results": {"warnings": ["Spin–orbit coupling may close or invert GeSb₂Te₄'s gap, so its edges may be out by a few tenths of an eV.", "Alone, the slab of Si has states deep in its gap, as a face that isn't fully reconstructed does. Its bare levels, the dipole and the work may therefore be far from a real surface's, and so may the line-up where the crystals hardly bond.", "The joined cell has next to no gap in r²SCAN, so the offsets depend on how the states there are filled.", "The comparison with measurements had no search of the whole zone, and took every spin–orbit shift from r²SCAN, so it doesn't test how the edges of GeSb₂Te₄ are found here."], "why_null": "Values of work_of_separation_J_per_m2 that aren't known to be sound are left out."}, "run_times": ["structure search with the learned potential PET-MAD and D3 (110 atoms): 169 s on 16 vCPUs (AMD EPYC).", "r²SCAN+rVV10 potentials and edges of a bulk crystal in our DFT code, 2 runs (2 to 7 atoms): 5 to 18 s each on 16 vCPUs (Intel Xeon).", "HSE06 band edges of a bulk crystal in our DFT code, 2 runs (2 to 7 atoms): 6 to 31 s each on 16 vCPUs (AMD EPYC, Intel Xeon).", "r²SCAN+rVV10 relaxation of a slab in our DFT code, 3 runs (42 to 110 atoms): 35 to 674 s each on 16 vCPUs (AMD EPYC, Intel Xeon).", "r²SCAN+rVV10 single point of a slab in our DFT code, 3 runs (42 to 110 atoms): 23 to 137 s each on 16 vCPUs (AMD EPYC).", "HSE06 band edges of GeSb₂Te₄, at listed points and over the zone, in our DFT code (7 atoms): 35 s on 16 vCPUs (Intel Xeon).", "HSE06 band edges of GeSb₂Te₄ over the zone, without and with spin–orbit coupling, each started from r²SCAN, in our DFT code (7 atoms): 131 s on 16 vCPUs (Intel Xeon).", "HSE06 band edges of Si, at listed points and over the zone, in our DFT code (2 atoms): 7 s on 16 vCPUs (AMD EPYC)."]}